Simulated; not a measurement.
{"series": "Slip in B2 CuBe", "what_changes": "the fault or slip", "about": "These values are gathered from the members' own records, and the series may have further members that aren't given here. A pair of members is compared in the methods that have both. The methods disagree on it if two put it in opposite orders, each by more than any stated margin, and it's otherwise too close to tell if one is within that margin. Signs are counted likewise. A percentage is null where the mean size is within the margin. Agreement between methods doesn't show that they're right.", "quantities": [{"quantity": "the highest energy on the straight path, in mJ/m²", "methods_and_checks": ["r²SCAN relaxed a member in the DFT code, with plane waves and PAW, and any other functional is a single point on that structure, scaled to its own volume but for HSE06 and TASK. The energy of slip hasn't been checked against measurements."], "members": [{"member": "slip by 1/2[1 -1 1] on (1 1 0)", "r2SCAN": 781.0, "PBEsol": 762.0, "RPBE": 681.0, "LDA": 794.0}, {"member": "slip by 1/2[1 1 -1] on (1 1 2)", "r2SCAN": 846.0, "PBEsol": 826.0, "RPBE": 733.0, "LDA": 861.0}, {"member": "slip by [0 0 1] on (1 0 0)", "r2SCAN": 1802.0, "PBEsol": 1746.0, "RPBE": 1505.0, "LDA": 1812.0}, {"member": "slip by [0 0 1] on (1 1 0)", "note": "The free path has a cusp or a jump between two of its points, so its true top may lie between them.", "r2SCAN": 1232.0, "PBEsol": 1219.0, "RPBE": 1032.0, "LDA": 1279.0}], "agreement": {"margin": 5.0, "all methods": {"on_each_member's_sign": {"agree": 4, "disagree": 0}, "on_each_pair's_order": {"agree": 6, "disagree": 0}}, "PBEsol against r2SCAN": {"on_each_member's_sign": {"agree": 4, "disagree": 0}, "on_each_pair's_order": {"agree": 6, "disagree": 0}, "mean_difference": -27.0, "mean_absolute_difference_as_percent_of_the_mean_size": 2.3, "mean_absolute_difference_in_changes_between_members_as_percent_of_their_mean_size": 3.8}, "RPBE against r2SCAN": {"on_each_member's_sign": {"agree": 4, "disagree": 0}, "on_each_pair's_order": {"agree": 6, "disagree": 0}, "mean_difference": -178.0, "mean_absolute_difference_as_percent_of_the_mean_size": 15.2, "mean_absolute_difference_in_changes_between_members_as_percent_of_their_mean_size": 19.7}, "LDA against r2SCAN": {"on_each_member's_sign": {"agree": 4, "disagree": 0}, "on_each_pair's_order": {"agree": 6, "disagree": 0}, "mean_difference": 21.2, "mean_absolute_difference_as_percent_of_the_mean_size": 1.8, "mean_absolute_difference_in_changes_between_members_as_percent_of_their_mean_size": 3.3}}}, {"quantity": "the highest energy on the path that relaxes sideways, in mJ/m²", "methods_and_checks": ["r²SCAN relaxed a member in the DFT code, with plane waves and PAW, and any other functional is a single point on that structure, scaled to its own volume but for HSE06 and TASK. The energy of slip hasn't been checked against measurements."], "members": [{"member": "slip by 1/2[1 -1 1] on (1 1 0)", "r2SCAN": 755.0, "PBEsol": 733.0, "RPBE": 652.0, "LDA": 761.0}, {"member": "slip by [0 0 1] on (1 1 0)", "note": "The free path has a cusp or a jump between two of its points, so its true top may lie between them.", "r2SCAN": 749.0, "PBEsol": 727.0, "RPBE": 648.0, "LDA": 755.0}], "agreement": {"margin": 5.0, "all methods": {"on_each_member's_sign": {"agree": 2, "disagree": 0}, "on_each_pair's_order": {"agree": 0, "disagree": 0, "too_close_to_tell": 1}}, "PBEsol against r2SCAN": {"on_each_member's_sign": {"agree": 2, "disagree": 0}, "on_each_pair's_order": {"agree": 1, "disagree": 0}, "mean_difference": -22.0, "mean_absolute_difference_as_percent_of_the_mean_size": 2.9, "mean_absolute_difference_in_changes_between_members_as_percent_of_their_mean_size": 0.0}, "RPBE against r2SCAN": {"on_each_member's_sign": {"agree": 2, "disagree": 0}, "on_each_pair's_order": {"agree": 0, "disagree": 0, "too_close_to_tell": 1}, "mean_difference": -102.0, "mean_absolute_difference_as_percent_of_the_mean_size": 13.6, "mean_absolute_difference_in_changes_between_members_as_percent_of_their_mean_size": 33.3}, "LDA against r2SCAN": {"on_each_member's_sign": {"agree": 2, "disagree": 0}, "on_each_pair's_order": {"agree": 1, "disagree": 0}, "mean_difference": 6.0, "mean_absolute_difference_as_percent_of_the_mean_size": 0.8, "mean_absolute_difference_in_changes_between_members_as_percent_of_their_mean_size": 0.0}}}]}